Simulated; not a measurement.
{"property": "segregation of a dopant, solute or vacancy to a planar fault", "host": "AlSb", "host_structure": "zinc-blende", "fault": "intrinsic stacking fault on (1 1 1)", "guest": "Sb on a site of Al, neutral", "series": ["Guests on sites of Al at the intrinsic stacking fault on (1 1 1) in zinc-blende AlSb"], "definition": "A segregation energy is that of the cell with the guest at a site, less that with it at the reference, 13.8 Å from the fault's middle. A negative one means that the fault binds the guest. The record is for this charge alone, which needn't be the stable one.", "method": "r²SCAN in VASP 6.6.1, with plane waves and PAW, in a fixed periodic cell of 192 sites, in which the faults lie 29 Å apart and the guest 15.1 Å from its images. The learned potential PET-MAD, which knows no charge, relaxed 20 starts, with the guest or its neighbours pushed off each site. r²SCAN relaxed every atom, from each ideal site, and from six pushes of the guest or a neighbour, shaken and without symmetry. It took the PAW files Al and Sb_GW, and our own optimiser moved the atoms. Any Bader charges are critic2's, on VASP's grid, and any moments are within the PAW spheres. The plane waves had a cutoff of 350 eV, with Gaussian smearing of 0.01 eV, and energies are taken to zero width. The k-mesh was 2×2×1, shifted off Γ. Each final structure was run with and without spin, unless it had closed shells and a gap of over 0.4 eV, and the lower state kept. HSE06 and PBEsol repeated the main sites as single points on r²SCAN's structures, at 350 and 350 eV. The structures were scaled by 0.998 for PBEsol, which brings the pure host to that functional's own volume. HSE06 began from r²SCAN's spin, at the one k-point (¼, ¼, ¼) and with a coarser grid for the orbitals, and its energies add r²SCAN's change from those to its own mesh and grid. There is no spin–orbit coupling, and no vibration or temperature. Neighbours are listed out to 3.26 Å, or to 1.22 times the nearest one's distance if that is more. The clean fault's and the perfect crystal's values are from smaller cells, with their own meshes and cutoffs.", "known_errors": "No segregation energy has been checked against a measurement. Wider or longer cells moved ten guests' energies by 0.003 eV (3%) on average, and at most by 0.019. A search with about three times the starts, and harder shakes, changed one of 32 cases drawn at random by over 0.01 eV: an interstitial H, by 0.08. None of those guests had a lone pair. Any checks and tests that are quoted were made in another program, our DFT code, on like cells. On 33 cases in semiconductors, the two programs' segregation energies differed on average by 0.005 eV (2%) in r²SCAN and 0.004 (2%) in HSE06, and at most by 0.04 of 1.5 eV.", "segregation_energy_on_the_site_nearest_the_fault's_middle_eV": {"r2SCAN": -0.189, "HSE06": -0.174, "PBEsol": -0.188}, "agreement": "The methods agree on the sign. They span 0.015, or 8% of their mean size.", "sites": [{"height_ang": 0.45, "segregation_energy_eV": {"r2SCAN": -0.189, "HSE06": -0.174, "PBEsol": -0.188}, "r2SCAN": {"without_the_guest": {"stacking": "hexagonal", "neighbours_ang": "3 Sb at 2.679, 1 Sb at 2.688"}, "neighbours_ang": "3 Sb at 2.954, 1 Sb at 2.958", "move_off_the_site_ang": 0.04, "bader_charge_e": 0.2, "gap_on_a_mesh_that_misses_the_band_edges_eV": 0.86}}, {"height_ang": -3.14, "segregation_energy_eV": {"r2SCAN": -0.037, "HSE06": -0.038, "PBEsol": -0.035}, "r2SCAN": {"without_the_guest": {"stacking": "hexagonal", "neighbours_ang": "3 Sb at 2.678, 1 Sb at 2.688"}, "neighbours_ang": "3 Sb at 2.948, 1 Sb at 2.964", "move_off_the_site_ang": 0.01, "bader_charge_e": 0.2, "gap_on_a_mesh_that_misses_the_band_edges_eV": 0.75}}, {"height_ang": 4.03, "segregation_energy_eV": {"r2SCAN": -0.116}, "r2SCAN": {"without_the_guest": {"stacking": "cubic", "neighbours_ang": "4 Sb at 2.676"}, "neighbours_ang": "1 Sb at 2.938, 2 Sb at 2.957, 1 Sb at 2.961", "move_off_the_site_ang": 0.05, "bader_charge_e": 0.2, "gap_on_a_mesh_that_misses_the_band_edges_eV": 0.84}}, {"height_ang": 11.17, "segregation_energy_eV": {"r2SCAN": -0.004}, "r2SCAN": {"without_the_guest": {"stacking": "cubic", "neighbours_ang": "4 Sb at 2.676"}, "neighbours_ang": "3 Sb at 2.949, 1 Sb at 2.963", "move_off_the_site_ang": 0.01, "bader_charge_e": 0.2, "gap_on_a_mesh_that_misses_the_band_edges_eV": 0.76}}, {"height_ang": -13.85, "role": "the reference", "stands_at_eV": 0.0, "r2SCAN": {"without_the_guest": {"stacking": "cubic", "neighbours_ang": "4 Sb at 2.676"}, "neighbours_ang": "3 Sb at 2.949, 1 Sb at 2.963", "move_off_the_site_ang": 0.01, "bader_charge_e": 0.2, "gap_on_a_mesh_that_misses_the_band_edges_eV": 0.76}}], "change_in_the_fault's_energy_for_each_percent_of_those_sites_mJ_per_m2": {"about": "It's an estimate for dilute guests spread at random, with no segregation. One part sums the energies on the 3 atomic planes of Al nearest the fault, and is uncertain by about 0.1, from the reference alone. The other is from the fault's own stress, as each per cent changes the lattice by +0.11%, taken as alike along all axes.", "r2SCAN": -2.7, "its_parts": {"from_the_sites": -3.3, "from_the_lattice": 0.6}}, "relaxation_volume_at_the_reference_from_the_cell's_pressure_r2SCAN_ang3": 19.6, "clean_fault_r2SCAN": {"energy_mJ_per_m2": 29.4, "expansion_along_the_normal_ang": 0.032, "volume_for_each_site_ang3": 29.55}, "perfect_crystal_r2SCAN": {"space_group": "F-43m (216)", "unstrained_cell_to_which_the_indices_refer": {"a_ang": 6.181, "b_ang": 6.181, "c_ang": 6.181, "alpha": 90.0, "beta": 90.0, "gamma": 90.0}, "bulk_modulus_at_fixed_shape_and_sites_GPa": 56, "unstrained_gap_on_its_own_denser_mesh_eV": 1.49}, "structures_r2SCAN": {"about": "The atoms are those nearest the guest, in Å from it, with z along the fault's normal.", "cell_ang": [[13.112, -7.57, 0.0], [0.0, 15.14, 0.0], [0.0, 0.0, 28.58]], "at_a_height_of_0.45_ang": ["Sb 0.000 0.000 0.000", "Sb -0.004 0.002 2.953", "Sb -2.425 -1.396 -0.947", "Sb -0.005 2.798 -0.947", "Sb 2.425 -1.402 -0.950", "Sb -0.003 0.000 -4.407", "Al 2.219 -1.282 -3.598", "Al -0.004 2.565 -3.597", "Al -2.224 -1.281 -3.597", "Al 2.221 3.840 0.043", "Al 4.436 0.007 0.043", "Al 2.210 -3.849 0.043", "Al -2.216 -3.846 0.044", "Al -4.442 0.008 0.044", "Al -2.231 3.841 0.044", "Al 2.220 -1.282 3.644", "Al -0.003 2.568 3.645", "Al -2.227 -1.283 3.645"], "at_the_reference": ["Sb 0.000 0.000 0.000", "Sb -2.402 1.385 -1.001", "Sb 2.402 1.389 -1.003", "Sb -0.003 -2.774 -1.002", "Sb -0.004 0.000 2.963", "Al 4.423 -0.005 -0.006", "Al 2.215 -3.829 -0.006", "Al 2.205 3.836 -0.006", "Al -2.210 3.835 -0.005", "Al -2.221 -3.830 -0.005", "Al -4.427 -0.006 -0.005", "Al 2.220 -1.283 3.612", "Al -0.003 2.568 3.612", "Al -2.226 -1.283 3.613", "Al -0.002 -2.553 -3.643", "Al -2.212 1.276 -3.642", "Al 2.209 1.277 -3.644"]}, "run_times": ["r²SCAN relaxation of the perfect crystal, in VASP (2 atoms): 139 s on 16 vCPUs (AMD EPYC).", "r²SCAN relaxation of a fault, with single points of it and of the perfect crystal, in VASP (16 atoms): 606 s on 32 vCPUs (AMD EPYC).", "a search of a guest's sites and forms on the learned potential PET-MAD (192 atoms): 79 s on 16 vCPUs (AMD EPYC).", "r²SCAN runs of the wide cell without a guest, in VASP, 2 runs (192 atoms): 1,070 to 4,555 s each on 32 vCPUs (AMD EPYC, Intel Xeon).", "r²SCAN relaxation and single point of a guest at one site, in VASP, 35 runs (192 atoms): 2,369 to 13,883 s each on 32 vCPUs (AMD EPYC, Intel Xeon).", "HSE06 single points on r²SCAN's structures, in VASP, 3 runs (192 atoms): 2,450 to 3,223 s each on 32 vCPUs (AMD EPYC).", "PBEsol search for the perfect crystal's volume, in VASP (2 atoms): 26 s on 16 vCPUs (AMD EPYC).", "PBEsol single points on r²SCAN's structures, in VASP, 3 runs (192 atoms): 380 to 698 s each on 32 vCPUs (AMD EPYC, Intel Xeon)."]}